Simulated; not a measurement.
{"formula": "La5CoSn2", "space_group": "Pbam", "property": "Bader charges", "method": {"name": "r²SCAN, with Bader's analysis of the density", "program": "our DFT code", "known_error": "In our tests on over 100 crystals, our DFT code's and VASP's mean charges of an element differed by 0.01 e in the median, and by about 0.3 e at most, in perchlorates, where our DFT code's match a calculation with all the electrons."}, "notes": ["Sites are numbered by element in the order of the structure's list, and are given only where an element's atoms differ by 0.05 e or more.", "A Bader charge is not an oxidation state: in a salt it's usually smaller, and in an alloy it also counts how the atoms share the space.", "Our own script averages the atoms' charges, and gives any maximum of the density on a bond between two like atoms of a non-metal or metalloid to those atoms.", "Electrons between the atoms, as in an electride, count as an atom's unless the density has a maximum there.", "The values leave out spin–orbit coupling.", "The remaining notes are on the crystal's structure and ground state.", "r²SCAN can give a metal moments that are too large, or that the real one lacks, and can choose the wrong order."], "values": {"mean_charges_e": {"La": 1.12, "Co": -1.8, "Sn": -1.89}, "charges_of_unlike_sites_e": {"La1": 1.0, "La2": 1.17, "La3": 1.13}, "mean_basin_volumes_Å3": {"La": 27.6, "Co": 29.4, "Sn": 43.3}}, "structure": {"cell": {"a": 8.409, "b": 12.485, "c": 4.838}, "sites": [["La", "2a", 0, 0, 0], ["La", "4g", 0.1163, 0.3116, 0], ["La", "4h", 0.194, 0.5661, 0.5], ["Co", "2c", 0, 0.5, 0], ["Sn", "4h", 0.089, 0.8287, 0.5]], "relaxed_in": "r²SCAN", "starting_structure": "a guess, made by putting other elements into another crystal's structure, and relaxing or resizing it with learned potentials"}, "ground_state": {"method": "r²SCAN", "program": "our DFT code", "energy_above_hull_meV_per_atom": 0, "magnetic_order": "antiferromagnetic"}, "run_times": {"this_property": ["Our DFT code, r²SCAN single point with Bader charges, 2 runs (32 atoms, 80 k-points, spin-polarised): 12 to 22 min each on 16 vCPUs (AMD EPYC)."]}}